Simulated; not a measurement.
{"formula": "Sr2GeTe2S2", "space_group": "P2_1/m", "property": "band gap", "method": {"name": "HSE06, without phonons or spin–orbit coupling, but for the values that name the coupling", "program": "dft", "known_error": "In our tests on 150 semiconductors to which it gave 1 to 4 eV, HSE06 missed the measured gap by 0.3 eV on average, and was up to about 1 eV too narrow in ionic ones."}, "notes": ["HSE06's band edges were sought on its k-mesh, at points where the ground state's bands lie at or near their edges, and where its own levels pointed to a narrower gap. So a place that symmetry doesn't fix is usually taken from those bands, and is only rough.", "The change that spin–orbit coupling makes to the gap is from HSE06 made self-consistent with it.", "In our tests on 16 gaps under 4 eV, HSE06 with the coupling was 0.2 eV narrower than measured on average, and it can be 1 eV narrower in an ionic crystal.", "Coordinates of k are in the reciprocal axes of the conventional cell."], "structure": {"cell": {"a": 7.213, "b": 6.843, "c": 8.517, "beta": 106.97}, "sites": [["Sr", "2e", 0.2187, 0.25, 0.0581], ["Sr", "2e", 0.19, 0.25, 0.5451], ["Ge", "2e", 0.7713, 0.25, 0.1885], ["Te", "2e", 0.6071, 0.25, 0.417], ["Te", "2e", 0.5932, 0.25, 0.882], ["S", "4f", 0.0176, 0.5025, 0.7599]], "relaxed_in": "r²SCAN+rVV10", "starting_structure": "a guess, made by putting other elements into a known structure and scaling its cell"}, "values": {"band_gap_eV": 1.07, "gap_type": "indirect", "valence_top_at": "Γ", "conduction_bottom_at": "zone-boundary point k = (0.5, 0, 0)", "least_direct_gap_eV": 1.39, "least_direct_gap_at": "near k = (0.14, 0, 0)", "band_gap_with_spin_orbit_eV": 0.98, "least_direct_gap_with_spin_orbit_eV": 1.31}, "ground_state": {"method": "r²SCAN+rVV10", "program": "dft", "energy_above_hull_meV_per_atom": 17, "band_gap_eV": 0.66, "band_gap_with_spin_orbit_eV": 0.59, "magnetic_order": "none"}, "run_times": {"this_property": ["HSE06 single point with band energies (14 atoms, 40 k-points, bands at 3 k-points): 33 s on 32 vCPUs (AMD EPYC).", "HSE06 single point with band energies (14 atoms, 12 k-points, bands at 2 k-points): 21 s on 16 vCPUs (AMD EPYC).", "HSE06+SOC single point with band energies (14 atoms, 12 k-points, bands at 2 k-points): 64 s on 32 vCPUs (AMD EPYC).", "Together these used 57 vCPU-minutes."]}}